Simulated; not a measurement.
{"series": "Wet etching of SiH(SiH₃)₂–H by F⁻", "what_changes": "the number of explicit waters", "about": "These values are gathered from the members' own records, and the series may have further members that aren't given here. A pair of members is compared in the methods that have both. The methods disagree on it if two put it in opposite orders, each by more than any stated margin, and it's otherwise too close to tell if one is within that margin. Signs are counted likewise. A percentage is null where the mean size is within the margin. Agreement between methods doesn't show that they're right.", "quantities": [{"quantity": "the free-energy barrier at 25 °C, in kJ/mol, as the largest rise from the separate reactants, their complex or an intermediate", "methods_and_checks": ["Each cluster is a free molecule, whose name gives the bond that breaks after a dash, or as atoms 1 and 2 of its SMILES, and one step's rate isn't a film's etch rate. The functionals' values are def2-TZVPD single points by PySCF 2.15.1, in SMD water unless another continuum is named, on B3LYP-D4's structures, which a learned potential proposed, and with B3LYP-D4's vibrations. Any CCSD(T) is Psi4 1.11's DLPNO, with MP2's correction to the basis limit and ωB97M-V's solvation. The separate reactants are the cluster alone, and the etchant with its waters, each at 1 mol/L but for water, which is pure. Every method's barrier is along the path whose top is the lowest found by ωB97M-V, though it may start from a minimum beside that path, and every method's highest free energy is on that same path, which needn't be the lowest by the other methods. These calculations missed their check against measurements. ωB97M-V's barriers are 13 kJ/mol (17%) off on average for molecules in water, and order 49 of 53 clearly different pairs rightly, but its differences are about as far off as the measured ones are large. Against films' etch rates it's 27 kJ/mol (30%) off for Si, Ge and their compounds, and 44 (54%) too low for metals' oxides. It orders only 24 of 35 clear pairs of films rightly, and wrongly makes nitride faster than silica in dilute HF, and Ge slower than Si in H₂O₂.", {"for": ["no further water molecules", "1 further water molecule"], "about": "The continuum alone hydrates a small ion too weakly, so with few waters the separate reactants lie too high, by tens of kJ/mol where there are none, and the levels above them are too low. The barrier can still be much higher, with so little water to carry a proton or hydrate the group that leaves."}], "members": [{"member": "no further water molecules", "note": "Associative. Its record lists a doubt.", "ωB97M-V": 88.9, "PBE0-D3(BJ)": 96.0, "r²SCAN-D4": 91.7, "LC-ωPBE-D3(BJ)": 87.7, "CCSD(T)": 86.0, "ωB97M-V in C-PCM": 89.0}, {"member": "1 further water molecule", "note": "Associative.", "ωB97M-V": 72.1, "PBE0-D3(BJ)": 78.4, "r²SCAN-D4": 66.1, "LC-ωPBE-D3(BJ)": 83.2, "CCSD(T)": 78.0, "ωB97M-V in C-PCM": 88.8}, {"member": "2 further water molecules", "note": "Associative.", "ωB97M-V": 109.7, "PBE0-D3(BJ)": 108.2, "r²SCAN-D4": 97.3, "LC-ωPBE-D3(BJ)": 116.8, "CCSD(T)": 118.6, "ωB97M-V in C-PCM": 115.3}, {"member": "3 further water molecules", "note": "Associative.", "ωB97M-V": 117.4, "PBE0-D3(BJ)": 110.9, "r²SCAN-D4": 100.6, "LC-ωPBE-D3(BJ)": 121.9, "CCSD(T)": 127.8, "ωB97M-V in C-PCM": 114.9}, {"member": "4 further water molecules", "note": "Associative.", "ωB97M-V": 129.4, "PBE0-D3(BJ)": 121.1, "r²SCAN-D4": 111.1, "LC-ωPBE-D3(BJ)": 134.5, "CCSD(T)": 141.8, "ωB97M-V in C-PCM": 122.8}, {"member": "6 further water molecules", "note": "Associative.", "ωB97M-V": 126.2, "PBE0-D3(BJ)": 118.2, "r²SCAN-D4": 108.5, "LC-ωPBE-D3(BJ)": 131.1, "ωB97M-V in C-PCM": 116.0}], "agreement": {"margin": 4.0, "all methods": {"on_each_member's_sign": {"agree": 6, "disagree": 0}, "on_each_pair's_order": {"agree": 10, "disagree": 0, "too_close_to_tell": 5}}, "PBE0-D3(BJ) against ωB97M-V": {"on_each_member's_sign": {"agree": 6, "disagree": 0}, "on_each_pair's_order": {"agree": 13, "disagree": 0, "too_close_to_tell": 2}, "mean_difference": -1.82, "mean_absolute_difference_as_percent_of_the_mean_size": 5.9, "mean_absolute_difference_in_changes_between_members_as_percent_of_their_mean_size": 30.8}, "r²SCAN-D4 against ωB97M-V": {"on_each_member's_sign": {"agree": 6, "disagree": 0}, "on_each_pair's_order": {"agree": 13, "disagree": 0, "too_close_to_tell": 2}, "mean_difference": -11.4, "mean_absolute_difference_as_percent_of_the_mean_size": 11.5, "mean_absolute_difference_in_changes_between_members_as_percent_of_their_mean_size": 35.7}, "LC-ωPBE-D3(BJ) against ωB97M-V": {"on_each_member's_sign": {"agree": 6, "disagree": 0}, "on_each_pair's_order": {"agree": 14, "disagree": 0, "too_close_to_tell": 1}, "mean_difference": 5.25, "mean_absolute_difference_as_percent_of_the_mean_size": 5.3, "mean_absolute_difference_in_changes_between_members_as_percent_of_their_mean_size": 17.1}, "ωB97M-V in C-PCM against ωB97M-V": {"on_each_member's_sign": {"agree": 6, "disagree": 0}, "on_each_pair's_order": {"agree": 10, "disagree": 0, "too_close_to_tell": 5}, "mean_difference": 0.517, "mean_absolute_difference_as_percent_of_the_mean_size": 6.5, "mean_absolute_difference_in_changes_between_members_as_percent_of_their_mean_size": 42.8}, "CCSD(T) against ωB97M-V": {"on_each_member's_sign": {"agree": 5, "disagree": 0}, "on_each_pair's_order": {"agree": 10, "disagree": 0}, "mean_difference": 6.94, "mean_absolute_difference_as_percent_of_the_mean_size": 7.8, "mean_absolute_difference_in_changes_between_members_as_percent_of_their_mean_size": 24.5}}}, {"quantity": "the path's highest free energy above the separate reactants at 25 °C, in kJ/mol", "methods_and_checks": ["Each cluster is a free molecule, whose name gives the bond that breaks after a dash, or as atoms 1 and 2 of its SMILES, and one step's rate isn't a film's etch rate. The functionals' values are def2-TZVPD single points by PySCF 2.15.1, in SMD water unless another continuum is named, on B3LYP-D4's structures, which a learned potential proposed, and with B3LYP-D4's vibrations. Any CCSD(T) is Psi4 1.11's DLPNO, with MP2's correction to the basis limit and ωB97M-V's solvation. The separate reactants are the cluster alone, and the etchant with its waters, each at 1 mol/L but for water, which is pure. Every method's barrier is along the path whose top is the lowest found by ωB97M-V, though it may start from a minimum beside that path, and every method's highest free energy is on that same path, which needn't be the lowest by the other methods. These calculations missed their check against measurements. ωB97M-V's barriers are 13 kJ/mol (17%) off on average for molecules in water, and order 49 of 53 clearly different pairs rightly, but its differences are about as far off as the measured ones are large. Against films' etch rates it's 27 kJ/mol (30%) off for Si, Ge and their compounds, and 44 (54%) too low for metals' oxides. It orders only 24 of 35 clear pairs of films rightly, and wrongly makes nitride faster than silica in dilute HF, and Ge slower than Si in H₂O₂.", {"for": ["no further water molecules", "1 further water molecule"], "about": "The continuum alone hydrates a small ion too weakly, so with few waters the separate reactants lie too high, by tens of kJ/mol where there are none, and the levels above them are too low. The barrier can still be much higher, with so little water to carry a proton or hydrate the group that leaves."}], "members": [{"member": "no further water molecules", "ωB97M-V": 62.2, "PBE0-D3(BJ)": 71.3, "r²SCAN-D4": 59.9, "LC-ωPBE-D3(BJ)": 75.8, "CCSD(T)": 63.9, "ωB97M-V in C-PCM": 60.3}, {"member": "1 further water molecule", "ωB97M-V": 72.1, "PBE0-D3(BJ)": 78.4, "r²SCAN-D4": 66.1, "LC-ωPBE-D3(BJ)": 83.2, "CCSD(T)": 78.0, "ωB97M-V in C-PCM": 88.8}, {"member": "2 further water molecules", "ωB97M-V": 109.7, "PBE0-D3(BJ)": 108.2, "r²SCAN-D4": 97.3, "LC-ωPBE-D3(BJ)": 116.8, "CCSD(T)": 118.6, "ωB97M-V in C-PCM": 115.3}, {"member": "3 further water molecules", "ωB97M-V": 117.4, "PBE0-D3(BJ)": 110.9, "r²SCAN-D4": 100.6, "LC-ωPBE-D3(BJ)": 121.9, "CCSD(T)": 127.8, "ωB97M-V in C-PCM": 114.9}, {"member": "4 further water molecules", "ωB97M-V": 129.4, "PBE0-D3(BJ)": 121.1, "r²SCAN-D4": 111.1, "LC-ωPBE-D3(BJ)": 134.5, "CCSD(T)": 141.8, "ωB97M-V in C-PCM": 122.8}, {"member": "6 further water molecules", "ωB97M-V": 126.2, "PBE0-D3(BJ)": 118.2, "r²SCAN-D4": 108.5, "LC-ωPBE-D3(BJ)": 131.1, "ωB97M-V in C-PCM": 116.0}], "agreement": {"margin": 4.0, "all methods": {"on_each_member's_sign": {"agree": 6, "disagree": 0}, "on_each_pair's_order": {"agree": 11, "disagree": 0, "too_close_to_tell": 4}}, "PBE0-D3(BJ) against ωB97M-V": {"on_each_member's_sign": {"agree": 6, "disagree": 0}, "on_each_pair's_order": {"agree": 13, "disagree": 0, "too_close_to_tell": 2}, "mean_difference": -1.48, "mean_absolute_difference_as_percent_of_the_mean_size": 6.4, "mean_absolute_difference_in_changes_between_members_as_percent_of_their_mean_size": 26.7}, "r²SCAN-D4 against ωB97M-V": {"on_each_member's_sign": {"agree": 6, "disagree": 0}, "on_each_pair's_order": {"agree": 13, "disagree": 0, "too_close_to_tell": 2}, "mean_difference": -12.3, "mean_absolute_difference_as_percent_of_the_mean_size": 11.9, "mean_absolute_difference_in_changes_between_members_as_percent_of_their_mean_size": 23.6}, "LC-ωPBE-D3(BJ) against ωB97M-V": {"on_each_member's_sign": {"agree": 6, "disagree": 0}, "on_each_pair's_order": {"agree": 14, "disagree": 0, "too_close_to_tell": 1}, "mean_difference": 7.72, "mean_absolute_difference_as_percent_of_the_mean_size": 7.5, "mean_absolute_difference_in_changes_between_members_as_percent_of_their_mean_size": 13.1}, "ωB97M-V in C-PCM against ωB97M-V": {"on_each_member's_sign": {"agree": 6, "disagree": 0}, "on_each_pair's_order": {"agree": 11, "disagree": 0, "too_close_to_tell": 4}, "mean_difference": 0.183, "mean_absolute_difference_as_percent_of_the_mean_size": 7.1, "mean_absolute_difference_in_changes_between_members_as_percent_of_their_mean_size": 33.9}, "CCSD(T) against ωB97M-V": {"on_each_member's_sign": {"agree": 5, "disagree": 0}, "on_each_pair's_order": {"agree": 10, "disagree": 0}, "mean_difference": 7.86, "mean_absolute_difference_as_percent_of_the_mean_size": 8.0, "mean_absolute_difference_in_changes_between_members_as_percent_of_their_mean_size": 14.4}}}]}